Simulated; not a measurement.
{"series": "Pt clusters on Ru(0001), with a full layer of H in fcc hollows", "what_changes": "the number of atoms", "about": "These values are gathered from the members' own records, and the series may have further members that aren't given here. A pair of members is compared in the methods that have both. The methods disagree on it if two put it in opposite orders, each by more than any stated margin, and it's otherwise too close to tell if one is within that margin. Signs are counted likewise. A percentage is null where the mean size is within the margin. Agreement between methods doesn't show that they're right.", "quantities": [{"quantity": "energy per atom over the bulk metal, in eV", "methods_and_checks": ["Slab DFT in our DFT code, on the lowest flat and heaped clusters that a search with learned potentials and DFT found. Each semilocal method relaxed those, and any hybrid's or VASP's values are single points. A positive binding is a gain. One that breaks or much stretches a bond of the slab counts as reacted, and is used only where no other was found, or where most clusters react. A cluster is heaped if an atom sits on top of others, or stands over 1.2 Å above one and clearly further from the slab, so an upright one counts. Any other is called flat, and can be tilted, puckered or even three-dimensional. Either may be a saddle. This method missed our own marks against measurements. In r²SCAN+rVV10, dimers' binding on metals had a median error of 47% (0.09 eV; always guessing the measured median gives 34%), too strong in 6 of 14, with the right sign in 10 of 11 changes over 0.1 eV. Lone atoms' binding, nearly all on metals, had a median error of 26% (0.53 eV; always guessing the measured median gives 15%), too strong in 21 of 26, with the right sign in 48 of 62 changes over 0.1 eV. Whether the flat cluster of six is the lower gave the observed wetting in 50 of 59 pairs, and wrongly said 'wets' in 9 and 'does not wet' in 0, while guessing that metals alone are wetted gets 50. No nitride, silica or passivated face was among these. The search can miss a form's lowest cluster, and the slab, its mesh or a sheet's cell can be too small. A search of twice the effort from another seed, on 25 random pairs whose surface mostly stays intact, ended over 0.1 eV lower for 8 of 129 structures and as much higher for 1 (by at most 1.2 eV, or 11% of that one's binding against free atoms). It found 6 forms that the first hadn't, and missed 3. With a denser mesh (and a metal one layer thicker) or a wider sheet, the binding per atom of 12 clusters of four against free atoms moved by at most 0.09 eV (2%). Heaped less flat moved by at most 0.11 eV (10% of its mean size), but for one case whose new search missed the lowest heap, by 2.0 eV."], "members": [{"member": "2 atoms", "note": "The surface reacts, and a lower structure may well have been missed.", "r²SCAN+rVV10": 0.78, "RPBE": 0.49, "PBEsol": 0.87}, {"member": "3 atoms", "note": "The surface reacts, and a lower structure may well have been missed.", "r²SCAN+rVV10": 0.63, "RPBE": 0.41, "PBEsol": 0.7}], "agreement": {"margin": 0.04, "all methods": {"on_each_member's_sign": {"agree": 2, "disagree": 0}, "on_each_pair's_order": {"agree": 1, "disagree": 0}}, "RPBE against r²SCAN+rVV10": {"on_each_member's_sign": {"agree": 2, "disagree": 0}, "on_each_pair's_order": {"agree": 1, "disagree": 0}, "mean_difference": -0.255, "mean_absolute_difference_as_percent_of_the_mean_size": 36.2, "mean_absolute_difference_in_changes_between_members_as_percent_of_their_mean_size": 46.7}, "PBEsol against r²SCAN+rVV10": {"on_each_member's_sign": {"agree": 2, "disagree": 0}, "on_each_pair's_order": {"agree": 1, "disagree": 0}, "mean_difference": 0.08, "mean_absolute_difference_as_percent_of_the_mean_size": 11.3, "mean_absolute_difference_in_changes_between_members_as_percent_of_their_mean_size": 13.3}}}]}